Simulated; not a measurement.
{"series": "Solutes and the host's own atoms diffusing along the Σ5 (210)[001] symmetric tilt boundary of Ag (fcc)", "what_changes": "the moving element", "about": "These values are gathered from the members' own records, and the series may have further members that aren't given here. A pair of members is compared in the methods that have both. The methods disagree on it if two put it in opposite orders, each by more than any stated margin, and it's otherwise too close to tell if one is within that margin. Signs are counted likewise. A percentage is null where the mean size is within the margin. Agreement between methods doesn't show that they're right.", "quantities": [{"quantity": "activation energy in the easiest direction, in eV", "methods_and_checks": ["r²SCAN forms and saddles in the DFT code, from a learned potential's search, with the other methods as single points on those structures, scaled to their own lattices. They're at 0 K, with one defect in a small periodic cell. Each activation energy counts from the lowest state in its own cell, so a boundary that binds the mover can have a higher one than the crystal and still carry more. H, B, C, N and O were made to travel only as interstitials. This sort missed its lab check, of activation energies in metals. Differences between guests in one metal were off by 0.41 eV, or 148% of their measured size. Differences between metals' self-diffusion were off by 0.50 eV, or 54% of their measured size. Most guests' measurements are of the triple product, which includes segregation, and were compared with the route's top over the guest in the perfect crystal. The median of three of our higher-energy boundaries stood for a polycrystal. Each was taken in its easiest direction, though a real polycrystal needs the harder ones too."], "members": [{"member": "H", "r²SCAN": 0.15, "PBEsol": 0.15, "RPBE": 0.15}, {"member": "B"}, {"member": "C", "PBEsol": 0.33, "RPBE": 0.26}, {"member": "N", "r²SCAN": 0.29, "PBEsol": 0.27, "RPBE": 0.23}, {"member": "O", "r²SCAN": 0.22, "PBEsol": 0.25, "RPBE": 0.17}, {"member": "F", "note": "For F in place of Ag, with one Ag vacancy, at the boundary: in its lowest form the two sides have sheared by 0.4 Å, which one defect couldn't do to a wide boundary, so its energy depends on the cell's coverage.", "r²SCAN": 0.19, "PBEsol": 0.32, "RPBE": 0.16}, {"member": "Si", "note": "For Si as an interstitial, or on a site beside an interstitial Ag atom, at the boundary: its highest hop along [1-20] moves 5 atoms at once, by 8.2 Å in all, in a cell only 8.2 Å wide, so its barrier may depend on that width.", "r²SCAN": 0.72, "PBEsol": 0.88, "RPBE": 0.63}, {"member": "S", "note": "For S in place of Ag, with one Ag vacancy, at the boundary: in this narrow cell it can travel through its periodic image, by a closed row of displaced atoms or by leaving a part of itself behind, which is no lone defect's route. Such forms, and the hops whose proposed paths do so, were set aside. ", "r²SCAN": 0.55, "PBEsol": 0.64}, {"member": "Cl", "note": "For Cl in place of Ag, with one Ag vacancy, at the boundary: in this narrow cell it can travel through its periodic image, by a closed row of displaced atoms or by leaving a part of itself behind, which is no lone defect's route. Such forms, and the hops whose proposed paths do so, were set aside. For Cl in place of Ag, with one Ag vacancy, at the boundary: its highest hop along [1-20] moves 3 atoms at once, by 6.5 Å in all, in a cell only 8.2 Å wide, so its barrier may depend on that width. For Cl as an interstitial, or on a site beside an interstitial Ag atom, at the boundary: in this narrow cell it can travel through its periodic image, by a closed row of displaced atoms or by leaving a part of itself behind, which is no lone defect's route. Such forms, and the hops whose proposed paths do so, were set aside. ", "r²SCAN": 0.67, "PBEsol": 0.74, "RPBE": 0.52}, {"member": "Ni", "note": "For Ni in place of Ag, with one Ag vacancy, at the boundary: in its lowest form the two sides have sheared by 0.4 Å, which one defect couldn't do to a wide boundary, so its energy depends on the cell's coverage. For Ni as an interstitial, or on a site beside an interstitial Ag atom, at the boundary: in this narrow cell it can travel through its periodic image, by a closed row of displaced atoms or by leaving a part of itself behind, which is no lone defect's route. Such forms, and the hops whose proposed paths do so, were set aside. For Ni as an interstitial, or on a site beside an interstitial Ag atom, at the boundary: its highest hop along [1-20] moves 3 atoms at once, by 6.3 Å in all, in a cell only 8.2 Å wide, so its barrier may depend on that width.", "r²SCAN": 0.94, "PBEsol": 1.06, "RPBE": 0.79}, {"member": "Se", "note": "This cell has three times the area of our usual one for this boundary, in which a defect can join its own image, so other movers' values in that one aren't strictly comparable.", "r²SCAN": 0.75, "PBEsol": 0.86, "RPBE": 0.61}, {"member": "Ag's own atoms", "r²SCAN": 0.53, "PBEsol": 0.64, "RPBE": 0.46}, {"member": "Te", "note": "For Te in place of Ag, with one Ag vacancy, at the boundary: at its highest point in either direction the two sides have sheared by 0.4 Å, which one defect couldn't do to a wide boundary, so that barrier may depend on the cell's width. For Te in place of Ag, with one Ag vacancy, at the boundary: its highest hop along [001] moves 3 atoms at once, by 6.6 Å in all, in a cell only 8.2 Å wide, so its barrier may depend on that width. For Te as an interstitial, or on a site beside an interstitial Ag atom, at the boundary: in this narrow cell it can travel through its periodic image, by a closed row of displaced atoms or by leaving a part of itself behind, which is no lone defect's route. Such forms, and the hops whose proposed paths do so, were set aside. ", "r²SCAN": 0.66, "PBEsol": 0.77}]}, {"quantity": "segregation energy of the lowest state, in eV (negative where it's bound)", "methods_and_checks": ["r²SCAN forms and saddles in the DFT code, from a learned potential's search, with the other methods as single points on those structures, scaled to their own lattices. They're at 0 K, with one defect in a small periodic cell. Each activation energy counts from the lowest state in its own cell, so a boundary that binds the mover can have a higher one than the crystal and still carry more. H, B, C, N and O were made to travel only as interstitials. This sort missed its lab check, of activation energies in metals. Differences between guests in one metal were off by 0.41 eV, or 148% of their measured size. Differences between metals' self-diffusion were off by 0.50 eV, or 54% of their measured size. Most guests' measurements are of the triple product, which includes segregation, and were compared with the route's top over the guest in the perfect crystal. The median of three of our higher-energy boundaries stood for a polycrystal. Each was taken in its easiest direction, though a real polycrystal needs the harder ones too."], "members": [{"member": "H", "r²SCAN": -0.18, "PBEsol": -0.16, "RPBE": -0.16}, {"member": "B", "r²SCAN": -0.53, "PBEsol": -0.67, "RPBE": -0.33}, {"member": "C", "r²SCAN": -0.34, "PBEsol": -0.44, "RPBE": -0.19}, {"member": "N", "PBEsol": -0.55, "RPBE": -0.29}, {"member": "O", "PBEsol": -0.8, "RPBE": -0.47}, {"member": "F", "note": "For F in place of Ag, with one Ag vacancy, at the boundary: in its lowest form the two sides have sheared by 0.4 Å, which one defect couldn't do to a wide boundary, so its energy depends on the cell's coverage.", "PBEsol": -0.69}, {"member": "Si", "note": "For Si as an interstitial, or on a site beside an interstitial Ag atom, at the boundary: its highest hop along [1-20] moves 5 atoms at once, by 8.2 Å in all, in a cell only 8.2 Å wide, so its barrier may depend on that width.", "r²SCAN": -0.55, "PBEsol": -0.69, "RPBE": -0.55}, {"member": "S", "note": "For S in place of Ag, with one Ag vacancy, at the boundary: in this narrow cell it can travel through its periodic image, by a closed row of displaced atoms or by leaving a part of itself behind, which is no lone defect's route. Such forms, and the hops whose proposed paths do so, were set aside. ", "PBEsol": -0.64}, {"member": "Cl", "note": "For Cl in place of Ag, with one Ag vacancy, at the boundary: in this narrow cell it can travel through its periodic image, by a closed row of displaced atoms or by leaving a part of itself behind, which is no lone defect's route. Such forms, and the hops whose proposed paths do so, were set aside. For Cl in place of Ag, with one Ag vacancy, at the boundary: its highest hop along [1-20] moves 3 atoms at once, by 6.5 Å in all, in a cell only 8.2 Å wide, so its barrier may depend on that width. For Cl as an interstitial, or on a site beside an interstitial Ag atom, at the boundary: in this narrow cell it can travel through its periodic image, by a closed row of displaced atoms or by leaving a part of itself behind, which is no lone defect's route. Such forms, and the hops whose proposed paths do so, were set aside. ", "r²SCAN": -0.64, "PBEsol": -0.67, "RPBE": -0.59}, {"member": "Ni", "note": "For Ni in place of Ag, with one Ag vacancy, at the boundary: in its lowest form the two sides have sheared by 0.4 Å, which one defect couldn't do to a wide boundary, so its energy depends on the cell's coverage. For Ni as an interstitial, or on a site beside an interstitial Ag atom, at the boundary: in this narrow cell it can travel through its periodic image, by a closed row of displaced atoms or by leaving a part of itself behind, which is no lone defect's route. Such forms, and the hops whose proposed paths do so, were set aside. For Ni as an interstitial, or on a site beside an interstitial Ag atom, at the boundary: its highest hop along [1-20] moves 3 atoms at once, by 6.3 Å in all, in a cell only 8.2 Å wide, so its barrier may depend on that width.", "r²SCAN": -0.29, "PBEsol": -0.29, "RPBE": -0.26}, {"member": "Se", "note": "This cell has three times the area of our usual one for this boundary, in which a defect can join its own image, so other movers' values in that one aren't strictly comparable.", "PBEsol": -0.46, "RPBE": -0.35}, {"member": "Te", "note": "For Te in place of Ag, with one Ag vacancy, at the boundary: at its highest point in either direction the two sides have sheared by 0.4 Å, which one defect couldn't do to a wide boundary, so that barrier may depend on the cell's width. For Te in place of Ag, with one Ag vacancy, at the boundary: its highest hop along [001] moves 3 atoms at once, by 6.6 Å in all, in a cell only 8.2 Å wide, so its barrier may depend on that width. For Te as an interstitial, or on a site beside an interstitial Ag atom, at the boundary: in this narrow cell it can travel through its periodic image, by a closed row of displaced atoms or by leaving a part of itself behind, which is no lone defect's route. Such forms, and the hops whose proposed paths do so, were set aside. ", "r²SCAN": -0.62, "PBEsol": -0.64, "RPBE": -0.47}]}, {"quantity": "activation energy in the easiest direction less the perfect crystal's, in eV", "methods_and_checks": ["r²SCAN forms and saddles in the DFT code, from a learned potential's search, with the other methods as single points on those structures, scaled to their own lattices. They're at 0 K, with one defect in a small periodic cell. Each activation energy counts from the lowest state in its own cell, so a boundary that binds the mover can have a higher one than the crystal and still carry more. H, B, C, N and O were made to travel only as interstitials. This sort missed its lab check, of activation energies in metals. Differences between guests in one metal were off by 0.41 eV, or 148% of their measured size. Differences between metals' self-diffusion were off by 0.50 eV, or 54% of their measured size. Most guests' measurements are of the triple product, which includes segregation, and were compared with the route's top over the guest in the perfect crystal. The median of three of our higher-energy boundaries stood for a polycrystal. Each was taken in its easiest direction, though a real polycrystal needs the harder ones too."], "members": [{"member": "H", "r²SCAN": -0.02, "PBEsol": -0.11, "RPBE": 0.02}, {"member": "B"}, {"member": "C", "r²SCAN": -0.53, "PBEsol": -0.6, "RPBE": -0.45}, {"member": "N", "r²SCAN": -0.34, "PBEsol": -0.39, "RPBE": -0.27}, {"member": "O", "r²SCAN": -0.25, "PBEsol": -0.22, "RPBE": -0.19}, {"member": "F", "note": "For F in place of Ag, with one Ag vacancy, at the boundary: in its lowest form the two sides have sheared by 0.4 Å, which one defect couldn't do to a wide boundary, so its energy depends on the cell's coverage.", "r²SCAN": -0.55, "PBEsol": -0.65, "RPBE": -0.52}, {"member": "Si", "note": "For Si as an interstitial, or on a site beside an interstitial Ag atom, at the boundary: its highest hop along [1-20] moves 5 atoms at once, by 8.2 Å in all, in a cell only 8.2 Å wide, so its barrier may depend on that width.", "r²SCAN": -0.44, "PBEsol": -0.48, "RPBE": -0.34}, {"member": "S", "note": "For S in place of Ag, with one Ag vacancy, at the boundary: in this narrow cell it can travel through its periodic image, by a closed row of displaced atoms or by leaving a part of itself behind, which is no lone defect's route. Such forms, and the hops whose proposed paths do so, were set aside. ", "r²SCAN": -0.59, "PBEsol": -0.74, "RPBE": -0.47}, {"member": "Cl", "note": "For Cl in place of Ag, with one Ag vacancy, at the boundary: in this narrow cell it can travel through its periodic image, by a closed row of displaced atoms or by leaving a part of itself behind, which is no lone defect's route. Such forms, and the hops whose proposed paths do so, were set aside. For Cl in place of Ag, with one Ag vacancy, at the boundary: its highest hop along [1-20] moves 3 atoms at once, by 6.5 Å in all, in a cell only 8.2 Å wide, so its barrier may depend on that width. For Cl as an interstitial, or on a site beside an interstitial Ag atom, at the boundary: in this narrow cell it can travel through its periodic image, by a closed row of displaced atoms or by leaving a part of itself behind, which is no lone defect's route. Such forms, and the hops whose proposed paths do so, were set aside. ", "r²SCAN": -0.48, "PBEsol": -0.67, "RPBE": -0.39}, {"member": "Ni", "note": "For Ni in place of Ag, with one Ag vacancy, at the boundary: in its lowest form the two sides have sheared by 0.4 Å, which one defect couldn't do to a wide boundary, so its energy depends on the cell's coverage. For Ni as an interstitial, or on a site beside an interstitial Ag atom, at the boundary: in this narrow cell it can travel through its periodic image, by a closed row of displaced atoms or by leaving a part of itself behind, which is no lone defect's route. Such forms, and the hops whose proposed paths do so, were set aside. For Ni as an interstitial, or on a site beside an interstitial Ag atom, at the boundary: its highest hop along [1-20] moves 3 atoms at once, by 6.3 Å in all, in a cell only 8.2 Å wide, so its barrier may depend on that width.", "r²SCAN": -0.7, "PBEsol": -0.94, "RPBE": -0.67}, {"member": "Se", "note": "This cell has three times the area of our usual one for this boundary, in which a defect can join its own image, so other movers' values in that one aren't strictly comparable.", "r²SCAN": -0.46, "PBEsol": -0.61, "RPBE": -0.35}, {"member": "Ag's own atoms", "r²SCAN": -0.91, "PBEsol": -1.08, "RPBE": -0.73}, {"member": "Te", "note": "For Te in place of Ag, with one Ag vacancy, at the boundary: at its highest point in either direction the two sides have sheared by 0.4 Å, which one defect couldn't do to a wide boundary, so that barrier may depend on the cell's width. For Te in place of Ag, with one Ag vacancy, at the boundary: its highest hop along [001] moves 3 atoms at once, by 6.6 Å in all, in a cell only 8.2 Å wide, so its barrier may depend on that width. For Te as an interstitial, or on a site beside an interstitial Ag atom, at the boundary: in this narrow cell it can travel through its periodic image, by a closed row of displaced atoms or by leaving a part of itself behind, which is no lone defect's route. Such forms, and the hops whose proposed paths do so, were set aside. ", "r²SCAN": -0.53, "PBEsol": -0.69, "RPBE": -0.48}]}, {"quantity": "activation energy of that mover's dilute flux in the easiest direction less the perfect crystal's, in eV (with the segregation energy counted)", "methods_and_checks": ["r²SCAN forms and saddles in the DFT code, from a learned potential's search, with the other methods as single points on those structures, scaled to their own lattices. They're at 0 K, with one defect in a small periodic cell. Each activation energy counts from the lowest state in its own cell, so a boundary that binds the mover can have a higher one than the crystal and still carry more. H, B, C, N and O were made to travel only as interstitials. This sort missed its lab check, of activation energies in metals. Differences between guests in one metal were off by 0.41 eV, or 148% of their measured size. Differences between metals' self-diffusion were off by 0.50 eV, or 54% of their measured size. Most guests' measurements are of the triple product, which includes segregation, and were compared with the route's top over the guest in the perfect crystal. The median of three of our higher-energy boundaries stood for a polycrystal. Each was taken in its easiest direction, though a real polycrystal needs the harder ones too."], "members": [{"member": "H", "r²SCAN": -0.2, "PBEsol": -0.26, "RPBE": -0.14}, {"member": "B", "r²SCAN": -1.04, "PBEsol": -1.24, "RPBE": -0.84}, {"member": "C", "r²SCAN": -0.87, "PBEsol": -1.04, "RPBE": -0.64}, {"member": "N", "r²SCAN": -0.76, "PBEsol": -0.94}, {"member": "O", "r²SCAN": -0.82, "PBEsol": -1.02, "RPBE": -0.66}, {"member": "F", "note": "For F in place of Ag, with one Ag vacancy, at the boundary: in its lowest form the two sides have sheared by 0.4 Å, which one defect couldn't do to a wide boundary, so its energy depends on the cell's coverage.", "r²SCAN": -1.12, "PBEsol": -1.34, "RPBE": -1.02}, {"member": "Si", "note": "For Si as an interstitial, or on a site beside an interstitial Ag atom, at the boundary: its highest hop along [1-20] moves 5 atoms at once, by 8.2 Å in all, in a cell only 8.2 Å wide, so its barrier may depend on that width.", "r²SCAN": -0.99, "PBEsol": -1.17, "RPBE": -0.89}, {"member": "S", "note": "For S in place of Ag, with one Ag vacancy, at the boundary: in this narrow cell it can travel through its periodic image, by a closed row of displaced atoms or by leaving a part of itself behind, which is no lone defect's route. Such forms, and the hops whose proposed paths do so, were set aside. ", "r²SCAN": -1.16, "PBEsol": -1.39, "RPBE": -0.98}, {"member": "Cl", "note": "For Cl in place of Ag, with one Ag vacancy, at the boundary: in this narrow cell it can travel through its periodic image, by a closed row of displaced atoms or by leaving a part of itself behind, which is no lone defect's route. Such forms, and the hops whose proposed paths do so, were set aside. For Cl in place of Ag, with one Ag vacancy, at the boundary: its highest hop along [1-20] moves 3 atoms at once, by 6.5 Å in all, in a cell only 8.2 Å wide, so its barrier may depend on that width. For Cl as an interstitial, or on a site beside an interstitial Ag atom, at the boundary: in this narrow cell it can travel through its periodic image, by a closed row of displaced atoms or by leaving a part of itself behind, which is no lone defect's route. Such forms, and the hops whose proposed paths do so, were set aside. ", "r²SCAN": -1.12, "PBEsol": -1.34, "RPBE": -0.98}, {"member": "Ni", "note": "For Ni in place of Ag, with one Ag vacancy, at the boundary: in its lowest form the two sides have sheared by 0.4 Å, which one defect couldn't do to a wide boundary, so its energy depends on the cell's coverage. For Ni as an interstitial, or on a site beside an interstitial Ag atom, at the boundary: in this narrow cell it can travel through its periodic image, by a closed row of displaced atoms or by leaving a part of itself behind, which is no lone defect's route. Such forms, and the hops whose proposed paths do so, were set aside. For Ni as an interstitial, or on a site beside an interstitial Ag atom, at the boundary: its highest hop along [1-20] moves 3 atoms at once, by 6.3 Å in all, in a cell only 8.2 Å wide, so its barrier may depend on that width.", "r²SCAN": -0.99, "PBEsol": -1.23, "RPBE": -0.93}, {"member": "Se", "note": "This cell has three times the area of our usual one for this boundary, in which a defect can join its own image, so other movers' values in that one aren't strictly comparable.", "r²SCAN": -0.87, "PBEsol": -1.08, "RPBE": -0.7}, {"member": "Te", "note": "For Te in place of Ag, with one Ag vacancy, at the boundary: at its highest point in either direction the two sides have sheared by 0.4 Å, which one defect couldn't do to a wide boundary, so that barrier may depend on the cell's width. For Te in place of Ag, with one Ag vacancy, at the boundary: its highest hop along [001] moves 3 atoms at once, by 6.6 Å in all, in a cell only 8.2 Å wide, so its barrier may depend on that width. For Te as an interstitial, or on a site beside an interstitial Ag atom, at the boundary: in this narrow cell it can travel through its periodic image, by a closed row of displaced atoms or by leaving a part of itself behind, which is no lone defect's route. Such forms, and the hops whose proposed paths do so, were set aside. ", "r²SCAN": -1.15, "PBEsol": -1.33, "RPBE": -0.95}]}]}